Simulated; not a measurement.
{"formula": "Ca2BiAt", "space_group": "R-3m", "property": "band gap", "method": {"name": "HSE06, without phonons or spin–orbit coupling, but for the values that name the coupling", "program": "dft", "known_error": "In our tests on 56 compounds of Tl, Pb or Bi, HSE06 without spin–orbit coupling missed the measured gap by 0.5 eV on average, and was usually too wide."}, "notes": ["The change that spin–orbit coupling makes to the gap is from HSE06 made self-consistent with it.", "The gap with the coupling is the one to compare with measurement.", "In our tests on 16 gaps under 4 eV, HSE06 with the coupling was 0.2 eV narrower than measured on average, and it can be 1 eV narrower in an ionic crystal.", "The remaining notes are on the crystal's structure and ground state.", "Nearly all the compounds of At from which the hull is built are copies of like elements' compounds, so a missing competing phase is likelier than usual.", "Spin–orbit coupling, left out unless a result names it, is strong in At. In our r²SCAN tests it raised four astatides' formation energies by 0.2 eV per At atom, lowered KAtF₄'s by as much, and narrowed the astatides' gaps by up to 0.9 eV.", "The ground state's two gaps alone don't show whether spin–orbit coupling has inverted the bands."], "caution": "Some of these results are doubtful; see the notes after them.", "values": {"band_gap_eV": 1.29, "gap_type": "direct", "valence_top_at": "Γ", "conduction_bottom_at": "Γ", "least_direct_gap_eV": 1.29, "band_gap_with_spin_orbit_eV": 0.71, "least_direct_gap_with_spin_orbit_eV": 0.71}, "structure": {"cell": {"a": 4.691, "c": 22.892}, "sites": [["Ca", "6c", 0, 0, 0.265], ["Bi", "3a", 0, 0, 0], ["At", "3b", 0, 0, 0.5]], "relaxed_in": "r²SCAN+rVV10", "starting_structure": "a guess, made by putting other elements into another crystal's structure, with its cell estimated from like compounds, by learned potentials and a fit to DFT's volumes"}, "ground_state": {"method": "r²SCAN+rVV10", "program": "dft", "energy_above_hull_meV_per_atom": 17, "band_gap_eV": 1.25, "band_gap_with_spin_orbit_eV": 0.75, "magnetic_order": "none"}, "notes_on_the_results": {"notes": ["In so narrow a gap the coupling may have inverted the bands, which this calculation doesn't check."]}, "run_times": {"this_property": ["HSE06 single point with band energies (4 atoms, 108 k-points, bands at 2 k-points): 40 s on 16 vCPUs (Intel Xeon).", "HSE06+SOC single point (4 atoms, 108 k-points): 50 s on 16 vCPUs (AMD EPYC).", "Together these used 24 vCPU-minutes."]}}